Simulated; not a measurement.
{"film": "amorphous Ga–Zn oxide (Ga:Zn = 1:1)", "defect": "an oxygen vacancy", "series": "Oxygen vacancies in amorphous Ga–Zn oxide (Ga:Zn = 1:1), from site to site", "method": "Plane-wave PAW DFT in our DFT code, at the one k-point (¼, ¼, ¼) and at the film's own fixed lattice. r²SCAN found the structures, with the middle of a smooth cutoff at 330 eV in the searches and then at 540 eV. HSE06, DD-PBE0 and HISS are single points at those structures, at 510 eV. DD-PBE0 has 1/ε∞ = 0.306 of exact exchange, by the film's calculated ε∞, and HISS is a double range-separated hybrid. An even number of electrons was relaxed without spin, and then tested for a lower magnetic state in r²SCAN, but in the hybrids only at saddles with a narrow gap. \"HSE06, relaxed\" is no single point, but has each structure converged again in HSE06. At each charge DFT relaxed starting structures about the site, and for a full shell that stayed there a learned potential proposed more. The lowest form at the site was taken, which needn't be the lowest in the cell. Where hops were searched, it then settled, step by step, into any lower minimum that it reaches with its electrons kept, either over less than 0.2 eV or, if that minimum is no hop away, by a way no higher than its lowest hop. Values are for the settled form unless they say otherwise. A vacancy lies at that O site of the perfect film which is left over when all O are matched to those by the least movement, so it can move while trapped electrons stay on some of the same metals. An ionised one often settles at another site, and its main level then includes that move. Annealing, which wasn't done, would let an ionised one find lower sites and the glass close up further about it, and so raise its levels. A hop moves an O or H by over 1.5 Å to another site, or changes what an H is bonded to. It keeps any trapped electrons at every minimum and saddle on its way, and in r²SCAN has a barrier back of at least 0.15 eV. Its barrier is r²SCAN's highest saddle over the start, with no zero-point energy or correction for images. Where it has several, those within 0.1 eV of that one were tested too, and some lower ones, as where its prefactor is large. Its rate adds the waiting time over any of them that lengthens the wait by a quarter or more in some method. An untested one may still be the slowest. A rate is along that one way, and counts no time in any minimum but the start. A hop's end may fall further. A single hop may be undone, so these aren't the activation energies of diffusion. Climbing-image nudged elastic bands (NEBs) ran towards the likeliest neighbouring minima. A saddle was sought at each hump, and any that converged was relaxed down both sides, until saddles, or NEBs with no hump, joined the two ends, or a few rounds had run. The lowest hops found are given, with each sort of end in turn. Rates are from harmonic transition-state theory with quantum modes and no thermal expansion, times Skodje and Truhlar's tunnelling factor for a parabolic barrier. A prefactor is one saddle's rate divided by exp(−barrier/kT), so it includes the zero-point energy, which the barrier leaves out. Every method's rate has r²SCAN's prefactor, in which any other mode within 15 cm⁻¹ of zero counts as 15. The modes are the whole cell's, at the lower cutoff. Structures and charges are r²SCAN's. In, Ga and Zn count as bonded to O within 2.65, 2.35 and 2.5 Å, and to H within 2.45, 2.2 and 2.25. A bond to O is broken or made if it passes that by 0.15 Å on both sides. Coordinates are in Å from the O, the vacant site, the H or the middle of two H.", "film's_making": "The film is modelled by 8 cubic, periodic and stoichiometric cells of 162 atoms, with no surface and no hydrogen of their own. A learned potential cooled each from a melt, at 10 K/ps from 1,900 to 700 K, at no pressure. r²SCAN relaxed the cells to zero pressure, though a cube keeps a shear stress of about 1 GPa, and aged them: it put a vacancy (neutral, and +2) or a proton at each O, or a hydride beside each metal atom, relaxed, undid that and relaxed again, and kept any form that was over 0.04 eV lower with no O–O or metal–metal bond. A wider search can still find lower ones. A sputtered or ALD film isn't made so, and its structure may differ.", "known_errors": "At 34 sites r²SCAN's search was repeated with twice the effort and another seed. Of their 50 lowest barriers, 37 stayed within 0.05 eV. The rest moved by a median of 24%, and three several-fold, mostly as the defect began in another form. At the full cutoff and with opposite finite differences, 12 hops' r²SCAN prefactors moved by 0.08 of a decade (root mean square; 20%), but the harmonic approximation itself wasn't tested. Converged again in cells eight times as large, in r²SCAN at the lower cutoff, 61 barriers moved by 0.10 eV (root mean square; 12% of their mean), and most where the defect rearranges the film widely. Nine more had saddles whose filled level lay over r²SCAN's conduction edge or within 0.3 eV of it, and at least four of those ionised. Even with their electrons kept at the defect, the nine fell by 25% on average (17% in HSE06 at those structures), and two by over 75%. At the same structures, 31 r²SCAN barriers differed in VASP by 0.05 eV (root mean square; 6%). Against the RPA at the same structures, 36 barriers of defects with H were on average 12% lower in r²SCAN, and 7 to 8% in HSE06 and DD-PBE0, while HISS's scattered by 12%. For 24 of bare vacancies, the root mean square difference was 5% in HSE06 and DD-PBE0, 10% in r²SCAN and 14% in HISS. ", "lab_check": "We found no measured barrier or rate that is known to be this defect's, so these values are unchecked. Models of films' anneals and transistors' drift that were built on like calculations have missed their tests against measurements.", "cell": {"atoms": "Ga36 Zn36 O90", "side_Å": 12.61, "film's_density_g/cm³": 5.17}, "site": "cell 1, site 151 (Ga2Zn2), an O that was chosen at random, apart from its cell's others", "charges": [{"charge": "+2", "start": {"vacant_O_site_in_the_perfect_film": {"its_metals_(and_how_many_O_each_has)": "Ga at 1.84 Å (4 O), Ga at 1.89 Å (4 O), Zn at 2.03 Å (4 O), Zn at 2.46 Å (4 O)", "Bader_charge_e": -1.33, "electron's_potential_energy_over_the_mean_at_O_eV": -0.32}}, "search": "10 relaxations at neighbouring places, 18 NEBs and 19 saddles", "hops": [{"hop": "the vacancy moves", "saddles_on_the_way": 2, "film's_change": {"furthest_move": "O by 1.53 Å", "move_over_0.5_Å": "1 O, 1 Ga and 2 Zn", "bonds_broken": "1 Ga–O and 1 Zn–O", "bonds_made": "2 Zn–O"}, "saddle": {"its_unstable_mode_moves_most": "O", "moving_O's_metals": "Ga at 1.83 Å (4 O), Ga at 1.85 Å (4 O), Zn at 2.31 Å (4 O)", "atoms_within_3.5_Å_of_the_moving_O_xyz": "O 0.00 0.00 0.00; Ga 0.78 -1.63 -0.30; Ga 0.06 1.72 -0.67; Zn 0.16 0.93 2.11; O -0.13 2.43 0.97; O -0.63 -2.68 -0.80; Ga -2.93 -0.38 -0.25; O 1.66 2.03 -1.65; O 1.95 -2.21 0.98; O 1.57 -2.15 -1.91; O -1.19 2.56 -1.83; O -3.03 -0.47 1.55; Zn 3.19 0.94 -1.00", "imaginary_wavenumber_cm⁻¹": 81}, "end": {"metals_about_the_emptied_site": "Ga2Zn"}, "end_over_the_start_eV": {"r²SCAN": 0.27, "HSE06": 0.23, "DD-PBE0": 0.17, "HISS": 0.09, "HSE06, relaxed": 0.23}, "barrier_eV": {"r²SCAN": 0.57, "HSE06": 0.55, "DD-PBE0": 0.52, "HISS": 0.46, "HSE06, relaxed": 0.55}, "barrier's_range_across_methods": {"eV": 0.11, "percent_of_their_mean": 21}, "zero-point_change_eV": 0.03, "rates": {"100 °C": {"prefactor_THz": 3.2, "log10_of_the_rate_per_second": {"r²SCAN": 4.8, "HSE06": 5.0, "DD-PBE0": 5.5, "HISS": 6.3, "HSE06, relaxed": 5.1}, "range_in_decades": 1.5}, "250 °C": {"prefactor_THz": 4.1, "log10_of_the_rate_per_second": {"r²SCAN": 7.1, "HSE06": 7.3, "DD-PBE0": 7.7, "HISS": 8.2, "HSE06, relaxed": 7.3}, "range_in_decades": 1.1}, "400 °C": {"prefactor_THz": 4.6, "log10_of_the_rate_per_second": {"r²SCAN": 8.4, "HSE06": 8.5, "DD-PBE0": 8.8, "HISS": 9.2, "HSE06, relaxed": 8.5}, "range_in_decades": 0.8}}}, {"hop": "the vacancy moves", "saddles_on_the_way": 1, "film's_change": {"furthest_move": "O by 1.78 Å", "move_over_0.5_Å": "2 O, 1 Ga and 1 Zn", "bonds_broken": "1 Ga–O", "bonds_made": "1 Ga–O and 2 Zn–O"}, "saddle": {"its_unstable_mode_moves_most": "O", "moving_O's_metals": "Ga at 1.80 Å (4 O), Zn at 1.95 Å (4 O)", "atoms_within_3.5_Å_of_the_moving_O_xyz": "O 0.00 0.00 0.00; Ga -1.33 -0.06 -1.20; Zn 0.78 0.67 1.65; Zn 1.07 2.02 -1.32; Ga -0.24 -2.54 1.02; O -0.74 -0.07 2.73; O -0.46 -0.76 -2.70; O -2.53 -1.41 -1.40; O 1.27 -2.31 2.00; O -2.60 1.37 -1.54; O 0.17 2.67 1.99; O 1.70 1.05 -2.83", "imaginary_wavenumber_cm⁻¹": 214}, "end": {"metals_about_the_emptied_site": "Ga2Zn"}, "end_over_the_start_eV": {"r²SCAN": -0.63, "HSE06": -0.56, "DD-PBE0": -0.56, "HISS": -0.48, "HSE06, relaxed": -0.56}, "barrier_eV": {"r²SCAN": 0.83, "HSE06": 0.9, "DD-PBE0": 0.94, "HISS": 1.05, "HSE06, relaxed": 0.9}, "barrier's_range_across_methods": {"eV": 0.22, "percent_of_their_mean": 24}, "zero-point_change_eV": -0.05, "rates": {"100 °C": {"prefactor_THz": 67.0, "log10_of_the_rate_per_second": {"r²SCAN": 2.6, "HSE06": 1.7, "DD-PBE0": 1.1, "HISS": -0.3, "HSE06, relaxed": 1.7}, "range_in_decades": 3.0}, "250 °C": {"prefactor_THz": 57.0, "log10_of_the_rate_per_second": {"r²SCAN": 5.8, "HSE06": 5.1, "DD-PBE0": 4.7, "HISS": 3.7, "HSE06, relaxed": 5.1}, "range_in_decades": 2.1}, "400 °C": {"prefactor_THz": 53.0, "log10_of_the_rate_per_second": {"r²SCAN": 7.5, "HSE06": 7.0, "DD-PBE0": 6.7, "HISS": 5.9, "HSE06, relaxed": 7.0}, "range_in_decades": 1.6}}}, {"hop": "the vacancy moves", "saddles_on_the_way": 2, "at_the_highest": "a rearrangement on the way", "film's_change": {"furthest_move": "O by 3.56 Å", "move_over_0.5_Å": "2 O, 1 Ga and 2 Zn", "bonds_broken": "2 Ga–O and 2 Zn–O", "bonds_made": "3 Ga–O and 3 Zn–O"}, "saddle": {"its_unstable_mode_moves_most": "O", "moving_O's_metals": "Zn at 1.88 Å (3 O), Ga at 1.89 Å (4 O), Zn at 2.36 Å (4 O)", "atoms_within_3.5_Å_of_the_moving_O_xyz": "O 0.00 0.00 0.00; Zn -0.21 1.76 0.64; Ga 0.19 -1.56 -1.05; Zn 2.27 0.64 0.19; Ga -1.87 -1.23 0.92; O -1.42 -2.21 -0.52; O 1.44 -2.64 -0.30; O 2.56 -0.49 1.72; O -1.54 0.23 -2.72; O -1.19 -1.42 2.56; Zn -1.64 1.98 -1.93; O 0.84 2.43 1.95; O -1.68 2.83 -0.10; O 0.32 -1.88 -2.86; O 3.19 -0.14 -1.33; Ga 2.49 -2.18 1.09", "imaginary_wavenumber_cm⁻¹": 174}, "end": {"metals_about_the_emptied_site": "GaZn2"}, "end_over_the_start_eV": {"r²SCAN": -0.32, "HSE06": -0.32, "DD-PBE0": -0.35, "HISS": -0.33, "HSE06, relaxed": -0.32}, "barrier_eV": {"r²SCAN": 1.08, "HSE06": 1.08, "DD-PBE0": 1.08, "HISS": 1.11, "HSE06, relaxed": 1.08}, "barrier's_range_across_methods": {"eV": 0.04, "percent_of_their_mean": 3}, "zero-point_change_eV": 0.02, "rates": {"100 °C": {"prefactor_THz": 1.1, "log10_of_the_rate_per_second": {"r²SCAN": -2.5, "HSE06": -2.6, "DD-PBE0": -2.5, "HISS": -3.0, "HSE06, relaxed": -2.6}, "range_in_decades": 0.5}, "250 °C": {"prefactor_THz": 1.2, "log10_of_the_rate_per_second": {"r²SCAN": 1.7, "HSE06": 1.7, "DD-PBE0": 1.7, "HISS": 1.4, "HSE06, relaxed": 1.7}, "range_in_decades": 0.4}, "400 °C": {"prefactor_THz": 1.3, "log10_of_the_rate_per_second": {"r²SCAN": 4.1, "HSE06": 4.0, "DD-PBE0": 4.0, "HISS": 3.8, "HSE06, relaxed": 4.0}, "range_in_decades": 0.3}}}]}, {"charge": "0", "start": {"vacant_O_site_in_the_perfect_film": {"its_metals_(and_how_many_O_each_has)": "Ga at 1.84 Å (4 O), Ga at 1.89 Å (4 O), Zn at 2.03 Å (4 O), Zn at 2.46 Å (4 O)", "Bader_charge_e": -1.33, "electron's_potential_energy_over_the_mean_at_O_eV": -0.32}, "trapped_electrons": {"of_the_highest_filled_level": "Ga with 3 O has 13% (and gains 0.60 e), Ga with 3 O has 12% (and gains 0.60 e)", "closest_of_those_metals": "Ga–Ga at 2.51 Å, against 3.25 in the perfect film"}}, "search": "11 relaxations at neighbouring places, 16 NEBs and 16 saddles", "ionising": "It can give electrons to the conduction band. In r²SCAN the lowest such way found has its top 1.27 eV over the start. That is only an upper bound, and has no rate, since the band lies well over its true edge at this k-point. That way is lower than any hop that was found at this charge, so in r²SCAN it would probably ionise first.", "hops": [{"hop": "the vacancy moves", "saddles_on_the_way": 1, "film's_change": {"furthest_move": "O by 2.40 Å", "move_over_0.5_Å": "2 O, 2 Ga and 1 Zn", "bonds_broken": "2 Ga–O and 1 Zn–O", "bonds_made": "2 Ga–O and 2 Zn–O"}, "saddle": {"its_unstable_mode_moves_most": "O", "moving_O's_metals": "Ga at 1.91 Å (3 O), Zn at 1.99 Å (4 O), Ga at 2.22 Å (4 O), Ga at 2.25 Å (5 O)", "atoms_within_3.5_Å_of_the_moving_O_xyz": "O 0.00 0.00 0.00; Ga -0.96 -0.79 1.45; Zn 1.46 1.30 0.39; Ga -1.35 1.67 0.55; Ga 1.47 -1.04 -1.36; O 2.33 0.59 -1.21; O -0.04 2.67 -0.39; Zn 0.25 1.73 -2.12; O 0.33 -0.09 -2.87; O 0.41 -1.75 2.27; O -2.09 -1.97 0.49; O -2.83 0.91 -0.22; O 2.22 -2.32 -0.29; Ga -1.80 -2.78 -1.14", "imaginary_wavenumber_cm⁻¹": 149}, "end": {"trapped_electrons": {"of_the_highest_filled_level": "Ga with 3 O has 26% (and gains 0.77 e), Zn with 3 O has 18% (and gains 0.36 e)", "closest_of_those_metals": "Ga–Zn at 2.50 Å, against 3.80 in the perfect film"}, "metals_about_the_emptied_site": "Ga3"}, "end_over_the_start_eV": {"r²SCAN": 1.57, "HSE06": 1.68, "DD-PBE0": 1.76, "HISS": 1.94, "HSE06, relaxed": 1.67}, "barrier_eV": {"r²SCAN": 1.86, "HSE06": 1.97, "DD-PBE0": 2.08, "HISS": 2.32, "HSE06, relaxed": 1.97}, "barrier's_range_across_methods": {"eV": 0.47, "percent_of_their_mean": 23}, "zero-point_change_eV": -0.09, "rates": {"100 °C": {"prefactor_THz": 69.0, "log10_of_the_rate_per_second": {"r²SCAN": -11.2, "HSE06": -12.8, "DD-PBE0": -14.2, "HISS": -17.5, "HSE06, relaxed": -12.8}, "range_in_decades": 6.3}, "250 °C": {"prefactor_THz": 48.0, "log10_of_the_rate_per_second": {"r²SCAN": -4.2, "HSE06": -5.3, "DD-PBE0": -6.4, "HISS": -8.7, "HSE06, relaxed": -5.3}, "range_in_decades": 4.5}, "400 °C": {"prefactor_THz": 41.0, "log10_of_the_rate_per_second": {"r²SCAN": -0.3, "HSE06": -1.1, "DD-PBE0": -2.0, "HISS": -3.8, "HSE06, relaxed": -1.2}, "range_in_decades": 3.5}}}]}], "note_on_the_runs": "A run of rough relaxations has up to four, with the time of all and the steps of the longest.", "run_times": ["rough r²SCAN relaxations of a search, in our DFT code, 6 runs (161 atoms): 280 to 1,144 s each on 4 vCPUs (AMD EPYC, Intel Xeon).", "rough r²SCAN bands, with their saddles and descents, in our DFT code, 34 runs (161 atoms): 224 to 3,620 s each on 4 vCPUs (AMD EPYC, Intel Xeon).", "r²SCAN saddle search and single point, in our DFT code, 4 runs (161 atoms): 183 to 399 s each on 8 vCPUs (AMD EPYC, Intel Xeon).", "single points in HSE06, DD-PBE0, HISS, with the search for lower states, in our DFT code, 8 runs (161 atoms): 39 to 62 s each on one H100.", "HSE06 saddle search and single point, in our DFT code, 4 runs (161 atoms): 26 to 33 s each on one H100.", "r²SCAN relaxation and single point, in our DFT code, 5 runs (161 atoms): 144 to 400 s each on 8 vCPUs (AMD EPYC, Intel Xeon).", "HSE06 relaxation and single point, in our DFT code, 4 runs (161 atoms): 21 to 30 s each on one H100.", "the whole cell's rough r²SCAN force constants, by finite differences, in our DFT code, 6 runs (161 atoms): 150 to 182 s each on one H100."]}